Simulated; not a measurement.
{"formula": "NaEu4S5", "space_group": "I4/m", "property": "relaxed structure and formation energy", "method": {"name": "r²SCAN+rVV10", "program": "dft"}, "notes": ["A learned potential took the relaxation's first steps, and DFT finished it. No distortion of lower symmetry was looked for, except any that an order of spins or orbitals brings, so the crystal may be unstable against one.", "The hull is built from a list of measured and predicted phases of these elements, in the same method. Most of those were relaxed by a learned potential and then loosely by DFT, which in a few left the potential's cell as it was.", "The states at the Fermi level are averaged over about 0.1 eV.", "A label such as S1 counts that element's sites, in the structure's order.", "Our list of phases has no other structure of this formula, so none was compared.", "r²SCAN can make the volume of a compound of divalent Eu 5% too small."], "caution": "Some of these results are doubtful; see the notes after them.", "structure": {"cell": {"a": 9.199, "c": 5.802}, "sites": [["Na", "2a", 0, 0, 0], ["Eu", "8h", 0.2035, 0.3986, 0], ["S", "2b", 0, 0, 0.5], ["S", "8h", 0.1021, 0.6937, 0]], "relaxed_in": "r²SCAN+rVV10", "before_relaxation": {"source": "a guess, made by putting other elements into another crystal's structure, and relaxing or resizing it with learned potentials", "space_group": "I4/m", "cell": {"a": 9.256, "c": 5.837}, "sites": [["Na", "2a", 0, 0, 0], ["Eu", "8h", 0.2035, 0.3983, 0], ["S", "2b", 0, 0, 0.5], ["S", "8h", 0.1018, 0.6937, 0]]}}, "values": {"formation_energy_eV_per_atom": -2.314, "energy_above_hull_meV_per_atom": 0, "cohesive_energy_eV_per_atom": 4.92, "band_gap_eV": 0.0, "states_at_fermi_level_per_eV_per_atom": 1.12, "unenhanced_sommerfeld_coefficient_mJ_per_K2_per_mol_of_atoms": 2.64, "density_g_per_cm3": 5.35, "volume_Å3_per_atom": 24.55, "magnetic_order": "ferromagnetic", "kind_of_order_is_decided_in_this_method": true, "net_moment_μB_per_formula_unit": 27.0, "dimensions_of_bonding": 3, "is_polar": false, "nearest_neighbours_Å": {"Eu–S": 2.87, "Na–S": 2.9}, "neighbours": {"Na": "6 S (2 at 2.90 and 4 at 2.97 Å) [NaS₆ octahedron]", "Eu": "6 S at 2.87 to 2.94 Å [EuS₆ octahedron]", "S1": "4 Eu at 2.88 Å and 2 Na at 2.90 Å", "S2": "5 Eu at 2.87 to 2.94 Å and 1 Na at 2.97 Å"}, "lowest_mixture_of_other_formulas": [{"formula": "NaEu5S6", "space_group": "C2/m", "share_of_atoms": 0.8, "formation_energy_eV_per_atom": -2.35, "structure_is_by_analogy": true}, {"formula": "NaEu2S3", "space_group": "Immm", "share_of_atoms": 0.2, "formation_energy_eV_per_atom": -2.141, "structure_is_by_analogy": true}], "energy_above_that_mixture_meV_per_atom": -6}, "notes_on_the_results": {"notes": ["Through its 6 S, Na shares edges with 12 Eu, and corners with 2 Na (Na–S–Na 180°) and 4 Eu. Through its 6 S, Eu shares edges with 3 Na and 9 Eu, and corners with 1 Na and 5 Eu (Eu–S–Eu 176 to 180°).", "The formation energy is relative to bcc Na, distorted bcc Eu (antiferromagnetic in r²SCAN+rVV10) and orthorhombic S₈.", "The relaxed crystal is itself among the listed phases, one built by analogy with a form of NaLa₄S₅.", "It has no gap, as the valence and conduction bands overlap, by at least 0.34 eV. r²SCAN puts europium's filled 4f states too high, which often closes a gap, and then makes its magnetic order unreliable. In that functional the crystal's electrons nearly fill whole bands, so the real one may well be a semiconductor.", "r²SCAN+rVV10 can choose the wrong magnetic order in a metal."], "on_the_method": {"known_error": "On compounds with a large volume per atom in our tests, it missed measured formation enthalpies by 0.06 eV per atom and volumes by 1.7% on average. Its competing phases and elements may have used any of our builds. Put on one zero, their energies agreed within 0.13 meV per atom in nine of ten, but about one magnetic run in fifty ended in another state."}}, "run_times": {"relaxation_and_ground_state": ["The learned potential PET-OMat, first guess at the structure, which DFT may not use (10 atoms): 9 s on 4 vCPUs (AMD EPYC).", "r²SCAN+rVV10 single point (10 atoms, 45 k-points, spin-polarised): 11 s on 4 vCPUs (Intel Xeon).", "r²SCAN+rVV10 single point, 13 runs (spin-polarised): from 10 s (10 atoms, 180 k-points, light settings) to 1.7 min (20 atoms, 180 k-points) on 16 vCPUs (Intel Xeon), summing to 8.9 min.", "r²SCAN+rVV10 relaxation, 2 runs (spin-polarised, 4 steps): 20 s (10 atoms, 160 k-points) and 90 s (20 atoms, 180 k-points) on 16 vCPUs (Intel Xeon).", "r²SCAN+rVV10 single point (20 atoms, 90 k-points, spin-polarised, light settings): 99 s on 16 vCPUs (Intel Xeon).", "r²SCAN+rVV10 single point with band energies, 2 runs (10 atoms, 360 k-points, spin-polarised): 18 s (bands at 22 k-points) and 46 s (bands at 125 k-points) on 16 vCPUs (Intel Xeon).", "Together these used 3.6 vCPU-hours."]}}